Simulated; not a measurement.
{"formula": "SrAu4Al8Si", "space_group": "I4/mmm", "property": "plasma frequency and Fermi velocity", "method": {"name": "r²SCAN", "program": "The DFT code and BoltzTraP2 26.3.1", "known_error": "In our tests on 28 metals, its plasma frequencies missed the measured ones by 13% in the median and were mostly too high, most of all in the magnets Fe and FeSn, at 1.7 and 2.6 times the measured."}, "notes": ["BoltzTraP2 interpolated the bands from 5152 irreducible k-points. The sums over the Fermi surface are at 300 K, without spin–orbit coupling. The plasma frequency is Drude's, unscreened. All electrons are taken to have one mean free path λ, which isn't calculated. Correlations that make electrons heavier are left out."], "values": {"plasma_frequency_eV": 4.3, "rms_fermi_velocity_1e5_m_per_s": 8.05, "resistivity_times_mean_free_path_1e-16_ohm_m2": 22.9, "lowest_plasma_frequency_eV": 2.73, "highest_plasma_frequency_eV": 4.9, "resistivity_times_mean_free_path_along_best_axis_1e-16_ohm_m2": 17.7, "resistivity_times_mean_free_path_along_worst_axis_1e-16_ohm_m2": 55.2}, "structure": {"cell": {"a": 6.052, "c": 28.787}, "sites": [["Sr", "4d", 0, 0.5, 0.25], ["Au", "2a", 0, 0, 0], ["Au", "2b", 0, 0, 0.5], ["Au", "4e", 0, 0, 0.206], ["Au", "8g", 0, 0.5, 0.1035], ["Al", "16m", 0.2496, 0.2496, 0.1544], ["Al", "16m", 0.2493, 0.2493, 0.4482], ["Si", "4e", 0, 0, 0.2942]], "relaxed_in": "r²SCAN", "starting_structure": "a guess, made by putting other elements into another crystal's structure, and relaxing or resizing it with learned potentials"}, "ground_state": {"method": "r²SCAN", "program": "dft", "energy_above_hull_meV_per_atom": 0, "magnetic_order": "none"}, "notes_on_the_results": {"notes": ["The plasma frequency is 4.90 eV in the ab plane and 2.73 along c, with a root mean square of 4.30. On their own k-mesh, these sums have 0.21 states per eV and atom at the Fermi level.", "The resistivity times λ is 17.7 × 10⁻¹⁶ Ω m² in the ab plane and 55.2 along c, with a harmonic mean of 22.9."]}, "run_times": {"this_property": ["r²SCAN single point with band energies, 20 runs (28 atoms, 100 k-points): from 16 s (bands at 60 k-points) to 4.2 min (bands at 859 k-points) on 16 vCPUs, summing to 31 min.", "BoltzTraP2, band interpolation and Boltzmann transport, 6 runs (28 atoms, 12 bands): from 4 s (22 irreducible k-points) to 27 s (1,872 irreducible k-points) on 4 vCPUs (AMD EPYC), summing to 55 s.", "BoltzTraP2, band interpolation and Boltzmann transport (28 atoms, 12 bands, 5,152 irreducible k-points): 2.3 min on 32 vCPUs (AMD EPYC).", "Together these used 9.7 vCPU-hours."]}}